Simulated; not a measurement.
{"series": "Sn clusters on monolayer WSe₂", "what_changes": "the number of atoms", "about": "These values are gathered from the members' own records, and the series may have further members that aren't given here. A pair of members is compared in the methods that have both. The methods disagree on it if two put it in opposite orders, each by more than any stated margin, and it's otherwise too close to tell if one is within that margin. Signs are counted likewise. A percentage is null where the mean size is within the margin. Agreement between methods doesn't show that they're right.", "quantities": [{"quantity": "binding of the last atom, against a lone adatom, in eV", "methods_and_checks": ["Slab DFT in our DFT code, on the lowest flat and heaped clusters that a search with learned potentials and DFT found. Each semilocal method relaxed those, and any hybrid's or VASP's values are single points. A positive binding is a gain. One that breaks or much stretches a bond of the slab counts as reacted, and is used only where no other was found, or where most clusters react. A cluster is heaped if an atom sits on top of others, or stands over 1.2 Å above one and clearly further from the slab, so an upright one counts. Any other is called flat, and can be tilted, puckered or even three-dimensional. Either may be a saddle. This method missed our own marks against measurements. In r²SCAN+rVV10, dimers' binding on metals had a median error of 47% (0.09 eV; always guessing the measured median gives 34%), too strong in 6 of 14, with the right sign in 10 of 11 changes over 0.1 eV. Lone atoms' binding, nearly all on metals, had a median error of 26% (0.53 eV; always guessing the measured median gives 15%), too strong in 21 of 26, with the right sign in 48 of 62 changes over 0.1 eV. Whether the flat cluster of six is the lower gave the observed wetting in 50 of 59 pairs, and wrongly said 'wets' in 9 and 'does not wet' in 0, while guessing that metals alone are wetted gets 50. No nitride, silica or passivated face was among these. The search can miss a form's lowest cluster, and the slab, its mesh or a sheet's cell can be too small. A search of twice the effort from another seed, on 25 random pairs whose surface mostly stays intact, ended over 0.1 eV lower for 8 of 129 structures and as much higher for 1 (by at most 1.2 eV, or 11% of that one's binding against free atoms). It found 6 forms that the first hadn't, and missed 3. With a denser mesh (and a metal one layer thicker) or a wider sheet, the binding per atom of 12 clusters of four against free atoms moved by at most 0.09 eV (2%). Heaped less flat moved by at most 0.11 eV (10% of its mean size), but for one case whose new search missed the lowest heap, by 2.0 eV."], "members": [{"member": "2 atoms", "note": "Its own record lists doubts.", "r²SCAN+rVV10": 1.65, "PBEsol": 1.97, "rev-vdW-DF2": 1.8, "HSE06+D3(BJ)": 1.71}, {"member": "3 atoms", "note": "Its own record lists doubts.", "r²SCAN+rVV10": 1.92, "PBEsol": 2.07, "rev-vdW-DF2": 1.84}, {"member": "4 atoms", "note": "Its flat form's atoms differ in height by 1.0 Å, so that form isn't a level layer. Its own record lists doubts.", "r²SCAN+rVV10": 2.49, "PBEsol": 2.55, "rev-vdW-DF2": 2.47}, {"member": "5 atoms", "note": "Its own record lists doubts.", "r²SCAN+rVV10": 2.22, "PBEsol": 2.5, "rev-vdW-DF2": 2.16}, {"member": "6 atoms", "note": "Its flat form's atoms differ in height by 1.1 Å, so that form isn't a level layer. Its own record lists doubts.", "r²SCAN+rVV10": 2.56, "PBEsol": 2.74, "rev-vdW-DF2": 2.46}], "agreement": {"margin": 0.05, "all methods": {"on_each_member's_sign": {"agree": 5, "disagree": 0}, "on_each_pair's_order": {"agree": 7, "disagree": 0, "too_close_to_tell": 3}}, "PBEsol against r²SCAN+rVV10": {"on_each_member's_sign": {"agree": 5, "disagree": 0}, "on_each_pair's_order": {"agree": 9, "disagree": 0, "too_close_to_tell": 1}, "mean_difference": 0.198, "mean_absolute_difference_as_percent_of_the_mean_size": 9.1, "mean_absolute_difference_in_changes_between_members_as_percent_of_their_mean_size": 27.2}, "rev-vdW-DF2 against r²SCAN+rVV10": {"on_each_member's_sign": {"agree": 5, "disagree": 0}, "on_each_pair's_order": {"agree": 8, "disagree": 0, "too_close_to_tell": 2}, "mean_difference": -0.022, "mean_absolute_difference_as_percent_of_the_mean_size": 3.8, "mean_absolute_difference_in_changes_between_members_as_percent_of_their_mean_size": 23.4}}}, {"quantity": "heaped less flat, for the whole cluster (positive if flat is lower), in eV", "methods_and_checks": ["Slab DFT in our DFT code, on the lowest flat and heaped clusters that a search with learned potentials and DFT found. Each semilocal method relaxed those, and any hybrid's or VASP's values are single points. A positive binding is a gain. One that breaks or much stretches a bond of the slab counts as reacted, and is used only where no other was found, or where most clusters react. A cluster is heaped if an atom sits on top of others, or stands over 1.2 Å above one and clearly further from the slab, so an upright one counts. Any other is called flat, and can be tilted, puckered or even three-dimensional. Either may be a saddle. This method missed our own marks against measurements. In r²SCAN+rVV10, dimers' binding on metals had a median error of 47% (0.09 eV; always guessing the measured median gives 34%), too strong in 6 of 14, with the right sign in 10 of 11 changes over 0.1 eV. Lone atoms' binding, nearly all on metals, had a median error of 26% (0.53 eV; always guessing the measured median gives 15%), too strong in 21 of 26, with the right sign in 48 of 62 changes over 0.1 eV. Whether the flat cluster of six is the lower gave the observed wetting in 50 of 59 pairs, and wrongly said 'wets' in 9 and 'does not wet' in 0, while guessing that metals alone are wetted gets 50. No nitride, silica or passivated face was among these. The search can miss a form's lowest cluster, and the slab, its mesh or a sheet's cell can be too small. A search of twice the effort from another seed, on 25 random pairs whose surface mostly stays intact, ended over 0.1 eV lower for 8 of 129 structures and as much higher for 1 (by at most 1.2 eV, or 11% of that one's binding against free atoms). It found 6 forms that the first hadn't, and missed 3. With a denser mesh (and a metal one layer thicker) or a wider sheet, the binding per atom of 12 clusters of four against free atoms moved by at most 0.09 eV (2%). Heaped less flat moved by at most 0.11 eV (10% of its mean size), but for one case whose new search missed the lowest heap, by 2.0 eV."], "members": [{"member": "3 atoms", "note": "Its own record lists doubts.", "r²SCAN+rVV10": 0.19, "PBEsol": 0.04, "rev-vdW-DF2": 0.05}, {"member": "4 atoms", "note": "Its flat form's atoms differ in height by 1.0 Å, so that form isn't a level layer. Its own record lists doubts.", "r²SCAN+rVV10": 0.75, "PBEsol": 0.74, "HSE06+D3(BJ)": 0.85}, {"member": "5 atoms", "note": "Its own record lists doubts.", "r²SCAN+rVV10": -0.84, "rev-vdW-DF2": -0.84}, {"member": "6 atoms", "note": "Its flat form's atoms differ in height by 1.1 Å, so that form isn't a level layer. Its own record lists doubts.", "r²SCAN+rVV10": -1.1, "PBEsol": -1.14, "rev-vdW-DF2": -0.96, "HSE06+D3(BJ)": -0.63}], "agreement": {"margin": 0.05, "all methods": {"on_each_member's_sign": {"agree": 3, "disagree": 0, "too_close_to_tell": 1}, "on_each_pair's_order": {"agree": 5, "disagree": 0}}, "PBEsol against r²SCAN+rVV10": {"on_each_member's_sign": {"agree": 2, "disagree": 0, "too_close_to_tell": 1}, "on_each_pair's_order": {"agree": 3, "disagree": 0}, "mean_difference": -0.0667, "mean_absolute_difference_as_percent_of_the_mean_size": 9.8, "mean_absolute_difference_in_changes_between_members_as_percent_of_their_mean_size": 7.6}, "rev-vdW-DF2 against r²SCAN+rVV10": {"on_each_member's_sign": {"agree": 2, "disagree": 0, "too_close_to_tell": 1}, "on_each_pair's_order": {"agree": 3, "disagree": 0}, "mean_difference": 0.0, "mean_absolute_difference_as_percent_of_the_mean_size": 13.1, "mean_absolute_difference_in_changes_between_members_as_percent_of_their_mean_size": 21.7}, "HSE06+D3(BJ) against r²SCAN+rVV10": {"on_each_member's_sign": {"agree": 2, "disagree": 0}, "on_each_pair's_order": {"agree": 1, "disagree": 0}, "mean_difference": 0.285, "mean_absolute_difference_as_percent_of_the_mean_size": 30.8, "mean_absolute_difference_in_changes_between_members_as_percent_of_their_mean_size": 20.0}}}]}